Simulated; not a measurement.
{"formula": "BaNi2S4", "space_group": "P2_1/m", "property": "Seebeck coefficient against doping and temperature", "of": {"carriers": "electrons"}, "method": {"name": "Boltzmann equation at a constant relaxation time, on r²SCAN's bands with spin–orbit coupling", "program": "The DFT code and BoltzTraP2 26.3.1", "known_error": "In our tests on 18 doped crystals with gaps under 1 eV in r²SCAN, it missed 76 measured coefficients by 24 μV/K in the median, and nine in ten by under 100."}, "notes": ["BoltzTraP2 interpolated the bands from 200 k-points that symmetry leaves distinct, and misses further points near the edges by about 1 meV.", "Each mass is that of one parabolic band with as many electrons and the same conductivity or Seebeck coefficient. Those are of the electrons alone, and count the undoped crystal's own among them.", "The values without an axis are for grains of all orientations side by side. In so low a symmetry the axes are the conductivity's principal ones, which are found anew at each doping and temperature.", "While one sign of carrier conducts, the coefficient depends on how the relaxation time changes with energy, and not on its length. The second set of values has scattering in proportion to the density of states, which in doped crystals missed measurements by more, nearly always falling short, and sometimes had the wrong sign.", "The highest power factor is sought among the dopings of 10¹⁷ to 10²¹ per cm³ that give the coefficient the carriers' own sign, and leave the Fermi level within 0.5 eV of the gap.", "Doping only moves the Fermi level in the static crystal's bands, which is crude at 10²¹ per cm³. Phonon drag and polarons are left out, and whether the crystal can be so doped or so heated isn't calculated."], "caution": "Some of these results are doubtful; see the notes after them.", "structure": {"cell": {"a": 6.495, "b": 6.515, "c": 7.145, "beta": 109.43}, "sites": [["Ba", "2e", 0.2825, 0.25, 0.4927], ["Ni", "2a", 0, 0, 0], ["Ni", "2e", 0.5125, 0.25, 0.0079], ["S", "2e", 0.0254, 0.25, 0.8004], ["S", "2e", 0.7909, 0.25, 0.5134], ["S", "4f", 0.3595, 0.0034, 0.1237]], "relaxed_in": "r²SCAN", "starting_structure": "a guess, made by putting other elements into another crystal's structure, and relaxing or resizing it with learned potentials"}, "values": {"net_doping_per_cm3": [1e+18, 1e+19, 1e+20, 1e+21], "seebeck_coefficient_microvolt_per_K": {"300 K": [-604, -407, -217, -58], "600 K": [-650, -485, -289, -104], "900 K": [-345, -442, -326, -135]}, "seebeck_coefficient_with_scattering_by_density_of_states_microvolt_per_K": {"300 K": [-552, -356, -179, -37], "600 K": [-629, -448, -254, -72], "900 K": [-434, -443, -290, -99]}, "seebeck_coefficient_by_axis_microvolt_per_K": {"best conducting": {"300 K": [-605, -407, -215, -60], "600 K": [-661, -484, -288, -106], "900 K": [-430, -468, -325, -133]}, "second": {"300 K": [-605, -408, -220, -52], "600 K": [-652, -480, -283, -85], "900 K": [-394, -447, -311, -112]}, "third": {"300 K": [-601, -404, -219, -61], "600 K": [-596, -500, -306, -127], "900 K": [-62, -342, -356, -176]}}, "conductivity_over_relaxation_time_1e18_per_ohm_m_s": {"300 K": [0.019, 0.19, 1.9, 18], "600 K": [0.019, 0.18, 1.8, 16], "900 K": [0.12, 0.22, 1.6, 15]}, "conductivity_over_relaxation_time_by_axis_1e18_per_ohm_m_s": {"best conducting": {"300 K": [0.035, 0.35, 3.5, 32], "600 K": [0.035, 0.33, 3.2, 30], "900 K": [0.21, 0.38, 2.9, 26]}, "second": {"300 K": [0.015, 0.15, 1.5, 14], "600 K": [0.015, 0.14, 1.4, 12], "900 K": [0.09, 0.16, 1.2, 10]}, "third": {"300 K": [0.0072, 0.071, 0.68, 7.6], "600 K": [0.0078, 0.07, 0.7, 7.1], "900 K": [0.077, 0.11, 0.71, 7.2]}}, "undoped_seebeck_coefficient_microvolt_per_K": {"600 K": -375, "900 K": -320}, "undoped_seebeck_coefficient_with_scattering_by_density_of_states_microvolt_per_K": {"600 K": -555, "900 K": -425}, "undoped_seebeck_coefficient_by_axis_microvolt_per_K": {"best conducting": {"600 K": -526, "900 K": -415}, "second": {"600 K": -453, "900 K": -376}, "third": {"600 K": 106, "900 K": -15}}, "undoped_conductivity_over_relaxation_time_1e18_per_ohm_m_s": {"600 K": 0.0058, "900 K": 0.12}, "undoped_conductivity_over_relaxation_time_by_axis_1e18_per_ohm_m_s": {"best conducting": {"600 K": 0.0094, "900 K": 0.19}, "second": {"600 K": 0.0043, "900 K": 0.084}, "third": {"600 K": 0.0037, "900 K": 0.077}}, "undoped_carriers_of_each_sign_per_cm3": {"600 K": 2.4e+17, "900 K": 5.7e+18}, "fermi_level_above_the_conduction_band_bottom_eV": {"300 K": [-0.12, -0.06, 0.01, 0.15], "600 K": [-0.29, -0.17, -0.04, 0.13], "900 K": [-0.34, -0.28, -0.12, 0.11]}, "conductivity_mass_in_electron_masses": {"300 K": [1.5, 1.5, 1.5, 1.6], "600 K": [1.6, 1.6, 1.6, 1.7], "900 K": [1.7, 1.7, 1.7, 1.9]}, "seebeck_mass_in_electron_masses": {"300 K": [2.4, 2.4, 2.4, 2.0], "600 K": [2.2, 2.2, 2.2, 1.9], "900 K": [2.0, 2.0, 2.0, 1.8]}, "highest_power_factor_over_relaxation_time_1e10_W_per_m_K2_s": {"300 K": 10, "600 K": 21, "900 K": 29}, "doping_at_that_power_factor_per_cm3": {"300 K": 3e+20, "600 K": 4e+20, "900 K": 6e+20}, "seebeck_coefficient_at_that_power_factor_microvolt_per_K": {"300 K": -148, "600 K": -166, "900 K": -175}, "gap_of_these_bands_eV": 0.77}, "ground_state": {"method": "r²SCAN", "program": "dft", "energy_above_hull_meV_per_atom": 33, "magnetic_order": "none"}, "notes_on_the_results": {"notes": ["The undoped crystal's own electrons and holes change the coefficient by 10 μV/K or more up to 10¹⁸ per cm³ at 600 K and up to 10¹⁹ at 900 K, and the second set's often at heavier doping and lower temperature too. Those values hang on the gap, and on giving electrons and holes the same relaxation time. r²SCAN usually makes a gap too narrow. HSE06 gives these bands a gap of 1.95 eV.", "The bands have a gap of 0.77 eV, against a gap of 0.77 eV without spin–orbit coupling.", "Within 0.3 eV of their bottom, the conduction bands have minima at a point near k = (0.42, 0, −0.35) (2 valleys). Here k is in the reciprocal axes of the conventional cell. Valleys with a barrier of under 15 meV between them count as one.", "The undoped values hang on the gap, and the coefficient above all on the assumption that electrons and holes have the same relaxation time. At 300 K the gap is too wide for the sums to give them.", "The remaining notes are on the crystal's structure and ground state.", "At its size, the gap in r²SCAN is typically 20 to 40% too narrow, by our tests, and can be under half the real one."]}, "run_times": {"this_property": ["r²SCAN+SOC single point with band energies, 3 runs (14 atoms, 72 k-points): from 20 s (bands at 19 k-points) to 76 s (bands at 48 k-points) on 16 vCPUs (Intel Xeon), summing to 2.6 min.", "BoltzTraP2, band interpolation and Boltzmann transport (14 atoms, 16 bands, 200 irreducible k-points): 8 s on 4 vCPUs (AMD EPYC).", "BoltzTraP2, band interpolation and search for valleys (14 atoms, 16 bands, 200 irreducible k-points): 4 s on 4 vCPUs (AMD EPYC).", "Together these used 43 vCPU-minutes."]}}